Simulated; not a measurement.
{"property": "how strain changes a point defect's energies", "host": "rutile SnO2", "formula": "SnO2", "defect": "In on a site of Sn paired with an interstitial H", "symbol": "In_Sn–H_i", "method": "Plane-wave PAW DFT, in a supercell of 120 sites with one k-point away from Γ, Gaussian smearing of 0.01 eV and no symmetry, at 0 K and without vibrations, dispersion or spin–orbit coupling. Each charge starts from its own lowest site, structure and spin, which a search of many sites, rebonded shapes and random moves had found in r²SCAN and HSE06, without strain and with an older build. HSE06 relaxed the atoms to 0.005 eV/Å without strain, and to 0.01 at each strain of the series. DD-r²SCAN, r²SCAN and HSEsol each moved the atoms again, without strain. Each method has its own lattice and elastic constants, and its cutoff's middle is 510 eV in HSE06, 570 eV in DD-r²SCAN, 570 eV in r²SCAN and 570 eV in HSEsol. DD-r²SCAN is a dielectric-dependent global hybrid on r²SCAN, whose 24.3% of exact exchange is the inverse of r²SCAN's optical permittivity. G₀W₀ gives only the slope of the host's gap, on r²SCAN's orbitals and lattice and among 4×4×4 k-points, and warned that its gap or screening isn't converged. Each relaxed cell was searched for lower electronic states, with an open shell's net spin held. A strained one starts from the unstrained structure and magnetic order, so another form may come lower under strain. Dipoles come from the stress less the perfect supercell's, averaged over the defect's own symmetry. Charged formation energies have Kumagai and Oba's correction, with r²SCAN's static permittivity and its slope in the strain. Their dipoles take the band edge's own slope, in place of the program's estimated offset.", "known_error": "Against measurements, and as a share of their mean size, HSE06 missed the volumes of 12 dopants in Si, Ge, GaAs and diamond by 20% on average, the pressure shifts of 16 levels in Si, Ge, GaAs and InP by 19%, and the traceless dipoles of 6 defects in Si and diamond by 26%, with every clear sign right. Most of those levels' shifts are largely the band's own. No other host was checked, and so no oxide or nitride.", "definitions": "Strain and stress are positive in tension. The conventional cell's a lies along x and its b in the plane of x and y, and tensors are listed as xx, yy, zz, yz, xz and xy. The elastic dipole is minus the formation energy's slope in the strain, with the atoms' chemical potentials fixed. The relaxation volume is that energy's slope in the pressure, where 1 Å³ is 6.24 meV/GPa. It's the crystal's change of volume at a fixed number of sites. An atom's listed neighbours are only its nearest, and may leave out bonds that are over about a tenth longer. A charged defect's values depend on where its electrons go, and have the Fermi level tied to the valence band's top unless they name the conduction band. Where a strain splits either edge, dipoles and slopes take its mean, while the series takes the highest valence state and the lowest conduction one. Under biaxial strain the crystal is a film on the named plane with a free face, and under uniaxial stress a bar along the named direction with free sides, both by linear elasticity. Slopes are for the printed orientation under each equivalent plane or direction. The series takes at each sign the one that lowers the energy most, as if the defect could turn. Each charge is oriented and turned by itself, so the difference of two charges' printed slopes needn't be a level's. The values hold only for the printed form and its copies under the host's symmetry. Any form on an unlike site or along an unlike bond wasn't strained, though it can lie close in energy and have slopes of the other sign.", "notes": ["All the methods share a supercell and k-point that needn't have the host's symmetry. Where an unpaired electron has nearly equal orbitals to choose from, that can pick one or turn the dipole.", "r²SCAN has no value for the charge +1, since a carrier spread over the supercell."], "host_crystal": {"space_group": "P4_2/mnm", "a_b_c_Å": {"HSE06": [4.755, 4.755, 3.188], "DD-r²SCAN": [4.721, 4.721, 3.172], "r²SCAN": [4.76, 4.76, 3.201], "HSEsol": [4.718, 4.718, 3.172]}, "volume_per_atom_Å3": {"HSE06": 12.01, "DD-r²SCAN": 11.78, "r²SCAN": 12.08, "HSEsol": 11.77}, "bulk_modulus_GPa": {"HSE06": 206, "DD-r²SCAN": 227, "r²SCAN": 203, "HSEsol": 220}, "elastic_constants_in_HSE06_GPa": {"C11": 259, "C12": 173, "C13": 155, "C33": 454, "C44": 101, "C66": 206}, "band_gap_eV": {"HSE06": 2.94, "DD-r²SCAN": 4.32, "r²SCAN": 1.78, "HSEsol": 3.08}, "gap_under_pressure_meV_per_GPa": {"HSE06": 55.0, "DD-r²SCAN": 53.7, "r²SCAN": 53.5, "HSEsol": 53.4, "G₀W₀": 69.0}, "dipole_to_add_per_unit_charge_for_the_conduction_band_in_HSE06_eV": [10.5, 10.5, 15.2, 0.0, 0.0, 0.0]}, "states": [{"charge": 1, "net_spin_μB": 1, "structure_in_HSE06": {"point_group_within_0.04_Å": "1", "in_words": "One H lies between the sites, with 1 O at 0.97 Å. One In has 4 O at 2.06 to 2.12 Å and 2 O at 2.29 to 2.30 Å, and lies 0.24 Å from a site of Sn, which in the perfect crystal has 6 neighbours at a mean 2.06 Å. The largest moments, in μB, are 0.85 on O.", "nearest_atoms_Å": ["H -0.16 1.01 0.79", "In 0.16 -1.01 -0.79", "O -0.81 0.28 0.85", "O 0.96 -1.82 0.92", "O 0.97 -1.81 -2.52", "O -1.51 -2.28 -0.80", "O 1.45 0.67 -0.79", "O -0.94 0.12 -2.45"]}, "Bader_charges_and_volumes_in_HSE06": "H +0.61 e and 1.6 Å³; In +2.04 e and 11.3 Å³; the perfect host's O -1.32 e and 13.1 Å³; the perfect host's Sn +2.64 e and 9.8 Å³", "elastic_dipole_eV": {"HSE06": [10.8, 7.7, 10.3, 0.5, 0.1, -8.1], "DD-r²SCAN": [11.6, 8.3, 10.8, 0.5, 0.1, -8.7], "HSEsol": [10.7, 7.3, 10.0, 0.5, 0.2, -7.8]}, "relaxation_volume_Å3": {"HSE06": 7.3, "DD-r²SCAN": 7.1, "HSEsol": 6.7}, "relaxation_volume_with_the_Fermi_level_at_the_conduction_band_Å3": {"HSE06": 16.2, "DD-r²SCAN": 15.7, "HSEsol": 15.3}, "slopes_of_the_formation_energy": {"meV_per_%_of_biaxial_strain": {"(0 0 1)": {"HSE06": -115, "DD-r²SCAN": -123, "HSEsol": -110}}, "meV_per_%_of_strain_under_uniaxial_stress": {"[1 0 0]": {"HSE06": -48, "DD-r²SCAN": -51, "HSEsol": -50}, "[0 1 0]": {"HSE06": 1, "DD-r²SCAN": 2, "HSEsol": 6}}}}, {"charge": 0, "net_spin_μB": 0, "structure_in_HSE06": {"point_group_within_0.1_Å": "1", "in_words": "One H lies between the sites, with 1 O at 0.98 Å. One In has 6 O at 2.08 to 2.29 Å, and lies on a site of Sn, which in the perfect crystal has 6 neighbours at a mean 2.06 Å.", "nearest_atoms_Å": ["H -0.11 0.98 0.85", "In 0.11 -0.98 -0.85", "O -0.76 0.25 0.88", "O 1.01 -1.87 -2.50", "O -1.47 -2.37 -0.78", "O 0.97 -1.85 0.87", "O 1.54 0.60 -0.77", "O -0.88 0.04 -2.44"]}, "Bader_charges_and_volumes_in_HSE06": "H +0.61 e and 1.6 Å³; In +2.05 e and 11.2 Å³", "elastic_dipole_eV": {"HSE06": [9.4, 6.4, 8.1, 0.1, 0.4, -2.6], "DD-r²SCAN": [10.0, 6.8, 8.5, 0.1, 0.4, -2.7], "r²SCAN": [9.3, 6.0, 7.7, 0.1, 0.4, -2.5], "HSEsol": [9.5, 6.1, 7.9, 0.1, 0.4, -2.6]}, "relaxation_volume_Å3": {"HSE06": 6.2, "DD-r²SCAN": 5.9, "r²SCAN": 6.0, "HSEsol": 5.7}, "slopes_of_the_formation_energy": {"meV_per_%_of_biaxial_strain": {"(0 0 1)": {"HSE06": -102, "DD-r²SCAN": -109, "r²SCAN": -99, "HSEsol": -100}}, "meV_per_%_of_strain_under_uniaxial_stress": {"[1 0 0]": {"HSE06": -45, "DD-r²SCAN": -48, "r²SCAN": -46, "HSEsol": -47}, "[0 1 0]": {"HSE06": 3, "DD-r²SCAN": 4, "r²SCAN": 6, "HSEsol": 8}}}}], "levels": [{"transition": "(+1/0)", "above_the_valence_band_eV": {"HSE06": 0.25, "DD-r²SCAN": 0.88, "HSEsol": 0.17}, "growth_of_its_distance_from_the_valence_band_meV_per_GPa": {"HSE06": -7, "DD-r²SCAN": -7, "HSEsol": -6}, "growth_of_its_distance_from_the_conduction_band_meV_per_GPa": {"HSE06": 62, "DD-r²SCAN": 61, "HSEsol": 60}}], "agreement_of_the_methods": "Each of the defect's volumes and slopes has 3 to 4 methods. Of the 9 that aren't close to zero, they agree on every sign, and their range is a median 8% of the largest size. They agree on the order of the charges' volumes.", "series_in_HSE06": {"hydrostatic_pressure": {"volume_change_%": [-1.5, 0.0, 1.5], "pressure_GPa": [3.22, 0.0, -2.96], "band_gap_eV": [3.117, 2.944, 2.778], "charge_+1": {"change_in_formation_energy_meV": [141, 0, -140], "the_same_at_the_conduction_band_meV": [313, 0, -307], "mean_distance_from_H_to_its_1_nearest_O_Å": [0.975, 0.975, 0.974], "mean_distance_from_In_to_its_6_nearest_O_Å": [2.142, 2.153, 2.164]}, "charge_0": {"change_in_formation_energy_meV": [119, 0, -118], "mean_distance_from_H_to_its_1_nearest_O_Å": [0.976, 0.976, 0.975], "mean_distance_from_In_to_its_6_nearest_O_Å": [2.132, 2.143, 2.155]}, "(+1/0)_above_the_valence_band_eV": [0.233, 0.255, 0.277]}, "biaxial_strain_on_(0 0 1)": {"strain_%": [-2.0, -1.0, 0.0, 1.0, 2.0], "stress_GPa": [-6.99, -3.38, 0.0, 3.14, 6.02], "volume_change_per_unit_strain": 1.32, "band_gap_eV": [3.184, 3.058, 2.944, 2.844, 2.76], "rise_of_the_valence_top_beyond_its_mean_slope_meV": [-8, -2, 0, -2, -9], "charge_+1": {"change_in_formation_energy_meV": [223, 113, 0, -115, -231], "the_same_at_the_conduction_band_meV": [463, 227, 0, -215, -415], "mean_distance_from_H_to_its_1_nearest_O_Å": [0.976, 0.976, 0.975, 0.975, 0.974], "mean_distance_from_In_to_its_6_nearest_O_Å": [2.14, 2.146, 2.153, 2.159, 2.166]}, "charge_0": {"change_in_formation_energy_meV": [206, 103, 0, -101, -199], "mean_distance_from_H_to_its_1_nearest_O_Å": [0.977, 0.976, 0.976, 0.975, 0.975], "mean_distance_from_In_to_its_6_nearest_O_Å": [2.129, 2.136, 2.143, 2.151, 2.158]}, "(+1/0)_above_the_valence_band_eV": [0.237, 0.244, 0.255, 0.268, 0.286]}, "uniaxial_stress_along_[1 0 0]_unless_another_is_named": {"strain_%": [-1.0, 0.0, 1.0], "stress_GPa": [-1.34, 0.0, 1.36], "volume_change_per_unit_strain": 0.27, "band_gap_eV": [2.968, 2.944, 2.923], "charge_+1": {"direction": ["[0 1 0]", null, "[1 0 0]"], "change_in_formation_energy_meV": [-6, 0, -52], "the_same_at_the_conduction_band_meV": [18, 0, -73], "mean_distance_from_H_to_its_1_nearest_O_Å": [0.977, 0.975, 0.976], "mean_distance_from_In_to_its_6_nearest_O_Å": [2.152, 2.153, 2.154]}, "charge_0": {"direction": ["[0 1 0]", null, "[1 0 0]"], "change_in_formation_energy_meV": [-5, 0, -46], "mean_distance_from_H_to_its_1_nearest_O_Å": [0.978, 0.976, 0.977], "mean_distance_from_In_to_its_6_nearest_O_Å": [2.142, 2.143, 2.145]}, "(+1/0)_above_the_valence_band_eV": [0.256, 0.255, 0.261]}}, "run_times": ["HSE06 relaxation and search for lower states of the perfect supercell, in the DFT code (120 atoms): 27 s on one H200.", "HSE06 relaxation and search for lower states, in the DFT code, 2 runs (121 atoms): 27 to 36 s each on one H100.", "HSE06 relaxations and searches for lower states under strain of the perfect supercell, in the DFT code, 3 runs (120 atoms): 38 to 43 s each on one H200.", "HSE06 relaxations and searches for lower states under strain of the perfect supercell, in the DFT code (120 atoms): 67 s on one H100.", "HSE06 relaxations and searches for lower states under strain, in the DFT code, 2 runs (121 atoms): 149 to 179 s each on one H100.", "DD-r²SCAN relaxation and search for lower states of the perfect supercell, in the DFT code (120 atoms): 31 s on one H200.", "DD-r²SCAN relaxation and search for lower states, in the DFT code, 2 runs (121 atoms): 39 to 44 s each on one H100.", "r²SCAN relaxation and search for lower states of the perfect supercell, in the DFT code (120 atoms): 69 s on 8 vCPUs (AMD EPYC).", "r²SCAN relaxation and search for lower states, in the DFT code, 2 runs (121 atoms): 82 to 192 s each on 8 vCPUs (AMD EPYC).", "HSEsol relaxation and search for lower states of the perfect supercell, in the DFT code (120 atoms): 30 s on one H200.", "HSEsol relaxation and search for lower states, in the DFT code, 2 runs (121 atoms): 67 to 75 s each on one H100."]}